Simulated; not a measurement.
{"series": "Diffusion of Mg along the Σ3 (111)[1-10] symmetric tilt boundary of metals", "what_changes": "the host", "about": "These values are gathered from the members' own records, and the series may have further members that aren't given here. A pair of members is compared in the methods that have both. The methods disagree on it if two put it in opposite orders, each by more than any stated margin, and it's otherwise too close to tell if one is within that margin. Signs are counted likewise. A percentage is null where the mean size is within the margin. Agreement between methods doesn't show that they're right.", "quantities": [{"quantity": "activation energy in the easiest direction, in eV", "methods_and_checks": ["r²SCAN forms and saddles in the DFT code, from a learned potential's search, with the other methods as single points on those structures, scaled to their own lattices. They're at 0 K, with one defect in a small periodic cell. Each activation energy counts from the lowest state in its own cell, so a boundary that binds the mover can have a higher one than the crystal and still carry more. H, B, C, N and O were made to travel only as interstitials. This sort missed its lab check, of activation energies in metals. Differences between guests in one metal were off by 0.41 eV, or 148% of their measured size. Differences between metals' self-diffusion were off by 0.50 eV, or 54% of their measured size. Most guests' measurements are of the triple product, which includes segregation, and were compared with the route's top over the guest in the perfect crystal. The median of three of our higher-energy boundaries stood for a polycrystal. Each was taken in its easiest direction, though a real polycrystal needs the harder ones too."], "members": [{"member": "Al (fcc)", "r²SCAN": 1.39, "PBEsol": 1.26, "RPBE": 1.11}, {"member": "Cu (fcc)", "r²SCAN": 1.76, "PBEsol": 1.85, "RPBE": 1.51}, {"member": "Mo (bcc)", "r²SCAN": 2.22, "PBEsol": 2.07, "RPBE": 2.03}, {"member": "Rh (fcc)", "r²SCAN": 3.24, "PBEsol": 3.56, "RPBE": 3.0}, {"member": "W (bcc)", "r²SCAN": 2.54, "PBEsol": 2.43, "RPBE": 2.36}, {"member": "Ir (fcc)", "r²SCAN": 3.68, "PBEsol": 4.01, "RPBE": 3.43}], "agreement": {"margin": 0.05, "all methods": {"on_each_member's_sign": {"agree": 6, "disagree": 0}, "on_each_pair's_order": {"agree": 15, "disagree": 0}}, "PBEsol against r²SCAN": {"on_each_member's_sign": {"agree": 6, "disagree": 0}, "on_each_pair's_order": {"agree": 15, "disagree": 0}, "mean_difference": 0.0583, "mean_absolute_difference_as_percent_of_the_mean_size": 7.6, "mean_absolute_difference_in_changes_between_members_as_percent_of_their_mean_size": 24.4}, "RPBE against r²SCAN": {"on_each_member's_sign": {"agree": 6, "disagree": 0}, "on_each_pair's_order": {"agree": 15, "disagree": 0}, "mean_difference": -0.232, "mean_absolute_difference_as_percent_of_the_mean_size": 9.4, "mean_absolute_difference_in_changes_between_members_as_percent_of_their_mean_size": 4.3}}}, {"quantity": "segregation energy of the lowest state, in eV (negative where it's bound)", "methods_and_checks": ["r²SCAN forms and saddles in the DFT code, from a learned potential's search, with the other methods as single points on those structures, scaled to their own lattices. They're at 0 K, with one defect in a small periodic cell. Each activation energy counts from the lowest state in its own cell, so a boundary that binds the mover can have a higher one than the crystal and still carry more. H, B, C, N and O were made to travel only as interstitials. This sort missed its lab check, of activation energies in metals. Differences between guests in one metal were off by 0.41 eV, or 148% of their measured size. Differences between metals' self-diffusion were off by 0.50 eV, or 54% of their measured size. Most guests' measurements are of the triple product, which includes segregation, and were compared with the route's top over the guest in the perfect crystal. The median of three of our higher-energy boundaries stood for a polycrystal. Each was taken in its easiest direction, though a real polycrystal needs the harder ones too."], "members": [{"member": "Al (fcc)", "r²SCAN": -0.04, "PBEsol": -0.03, "RPBE": -0.03}, {"member": "Cu (fcc)", "r²SCAN": 0.0, "PBEsol": 0.0, "RPBE": 0.0}, {"member": "Mo (bcc)", "r²SCAN": -0.63, "PBEsol": -0.5, "RPBE": -0.56}, {"member": "Rh (fcc)", "r²SCAN": -0.1, "PBEsol": -0.11, "RPBE": -0.09}, {"member": "W (bcc)", "r²SCAN": -0.77, "PBEsol": -0.64, "RPBE": -0.66}, {"member": "Ir (fcc)", "r²SCAN": -0.19, "PBEsol": -0.2, "RPBE": -0.18}], "agreement": {"margin": 0.05, "all methods": {"on_each_member's_sign": {"agree": 4, "disagree": 0, "too_close_to_tell": 2}, "on_each_pair's_order": {"agree": 14, "disagree": 0, "too_close_to_tell": 1}}, "PBEsol against r²SCAN": {"on_each_member's_sign": {"agree": 4, "disagree": 0, "too_close_to_tell": 2}, "on_each_pair's_order": {"agree": 14, "disagree": 0, "too_close_to_tell": 1}, "mean_difference": 0.0417, "mean_absolute_difference_as_percent_of_the_mean_size": 16.8, "mean_absolute_difference_in_changes_between_members_as_percent_of_their_mean_size": 19.8}, "RPBE against r²SCAN": {"on_each_member's_sign": {"agree": 4, "disagree": 0, "too_close_to_tell": 2}, "on_each_pair's_order": {"agree": 14, "disagree": 0, "too_close_to_tell": 1}, "mean_difference": 0.035, "mean_absolute_difference_as_percent_of_the_mean_size": 12.1, "mean_absolute_difference_in_changes_between_members_as_percent_of_their_mean_size": 12.8}}}, {"quantity": "activation energy in the easiest direction less the perfect crystal's, in eV", "methods_and_checks": ["r²SCAN forms and saddles in the DFT code, from a learned potential's search, with the other methods as single points on those structures, scaled to their own lattices. They're at 0 K, with one defect in a small periodic cell. Each activation energy counts from the lowest state in its own cell, so a boundary that binds the mover can have a higher one than the crystal and still carry more. H, B, C, N and O were made to travel only as interstitials. This sort missed its lab check, of activation energies in metals. Differences between guests in one metal were off by 0.41 eV, or 148% of their measured size. Differences between metals' self-diffusion were off by 0.50 eV, or 54% of their measured size. Most guests' measurements are of the triple product, which includes segregation, and were compared with the route's top over the guest in the perfect crystal. The median of three of our higher-energy boundaries stood for a polycrystal. Each was taken in its easiest direction, though a real polycrystal needs the harder ones too."], "members": [{"member": "Al (fcc)", "r²SCAN": -0.06, "PBEsol": -0.07, "RPBE": -0.07}, {"member": "Cu (fcc)", "r²SCAN": -0.03, "PBEsol": -0.03, "RPBE": -0.04}, {"member": "Mo (bcc)", "r²SCAN": -2.1, "PBEsol": -2.08, "RPBE": -1.83}, {"member": "Rh (fcc)", "r²SCAN": -0.36, "PBEsol": -0.37, "RPBE": -0.31}, {"member": "W (bcc)", "r²SCAN": -2.77, "PBEsol": -2.61, "RPBE": -2.38}, {"member": "Ir (fcc)", "r²SCAN": -0.58, "PBEsol": -0.58, "RPBE": -0.54}], "agreement": {"margin": 0.05, "all methods": {"on_each_member's_sign": {"agree": 5, "disagree": 0, "too_close_to_tell": 1}, "on_each_pair's_order": {"agree": 14, "disagree": 0, "too_close_to_tell": 1}}, "PBEsol against r²SCAN": {"on_each_member's_sign": {"agree": 5, "disagree": 0, "too_close_to_tell": 1}, "on_each_pair's_order": {"agree": 14, "disagree": 0, "too_close_to_tell": 1}, "mean_difference": 0.0267, "mean_absolute_difference_as_percent_of_the_mean_size": 3.4, "mean_absolute_difference_in_changes_between_members_as_percent_of_their_mean_size": 4.7}, "RPBE against r²SCAN": {"on_each_member's_sign": {"agree": 5, "disagree": 0, "too_close_to_tell": 1}, "on_each_pair's_order": {"agree": 14, "disagree": 0, "too_close_to_tell": 1}, "mean_difference": 0.122, "mean_absolute_difference_as_percent_of_the_mean_size": 13.1, "mean_absolute_difference_in_changes_between_members_as_percent_of_their_mean_size": 14.2}}}, {"quantity": "activation energy of that mover's dilute flux in the easiest direction less the perfect crystal's, in eV (with the segregation energy counted)", "methods_and_checks": ["r²SCAN forms and saddles in the DFT code, from a learned potential's search, with the other methods as single points on those structures, scaled to their own lattices. They're at 0 K, with one defect in a small periodic cell. Each activation energy counts from the lowest state in its own cell, so a boundary that binds the mover can have a higher one than the crystal and still carry more. H, B, C, N and O were made to travel only as interstitials. This sort missed its lab check, of activation energies in metals. Differences between guests in one metal were off by 0.41 eV, or 148% of their measured size. Differences between metals' self-diffusion were off by 0.50 eV, or 54% of their measured size. Most guests' measurements are of the triple product, which includes segregation, and were compared with the route's top over the guest in the perfect crystal. The median of three of our higher-energy boundaries stood for a polycrystal. Each was taken in its easiest direction, though a real polycrystal needs the harder ones too."], "members": [{"member": "Al (fcc)", "r²SCAN": -0.09, "PBEsol": -0.1, "RPBE": -0.1}, {"member": "Cu (fcc)", "r²SCAN": -0.03, "PBEsol": -0.04, "RPBE": -0.04}, {"member": "Mo (bcc)", "r²SCAN": -2.73, "PBEsol": -2.58, "RPBE": -2.4}, {"member": "Rh (fcc)", "r²SCAN": -0.46, "PBEsol": -0.48, "RPBE": -0.4}, {"member": "W (bcc)", "r²SCAN": -3.54, "PBEsol": -3.25, "RPBE": -3.04}, {"member": "Ir (fcc)", "r²SCAN": -0.77, "PBEsol": -0.78, "RPBE": -0.71}], "agreement": {"margin": 0.05, "all methods": {"on_each_member's_sign": {"agree": 5, "disagree": 0, "too_close_to_tell": 1}, "on_each_pair's_order": {"agree": 15, "disagree": 0}}, "PBEsol against r²SCAN": {"on_each_member's_sign": {"agree": 5, "disagree": 0, "too_close_to_tell": 1}, "on_each_pair's_order": {"agree": 15, "disagree": 0}, "mean_difference": 0.065, "mean_absolute_difference_as_percent_of_the_mean_size": 6.4, "mean_absolute_difference_in_changes_between_members_as_percent_of_their_mean_size": 7.9}, "RPBE against r²SCAN": {"on_each_member's_sign": {"agree": 5, "disagree": 0, "too_close_to_tell": 1}, "on_each_pair's_order": {"agree": 15, "disagree": 0}, "mean_difference": 0.155, "mean_absolute_difference_as_percent_of_the_mean_size": 12.7, "mean_absolute_difference_in_changes_between_members_as_percent_of_their_mean_size": 13.8}}}]}